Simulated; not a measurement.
{"material": "Pm-3m SrTiO₃(100) on F-43m BN(100)", "family": "junctions of semiconductors and insulators", "design": {"substrate": "BN F-43m", "film": "SrTiO3", "fit": 1}, "method": "One abrupt interface between two stoichiometric slabs in vacuum, at 0 K, with the film strained to the substrate. Indices are on the axes of each space group's standard setting. Each crystal was relaxed beforehand in r²SCAN+rVV10 in VASP. The learned potential PET-MAD ranked its faces and endings, and with D3 chose the arrangement, and but for magnetic metals and some other magnets set the film's thinning and inner displacements and each slab's far face, which DFT holds as they are. r²SCAN+rVV10 in our DFT code (PAW, 480 eV, dipole correction) relaxed up to 6 Å on each side of the interface, and the same atoms of each slab alone, for up to three pairs of endings. The values are those of the pair with the highest work of separation less the cost of its two cuts, which is the potential's less what the bare slabs gain in DFT. Band edges are those of the unstrained bulk crystals in HSE06, plus any spin–orbit shift from r²SCAN in VASP, lined up by the atoms' potentials in each slab's middle, and followed to the interface along any field there.", "check_against_measurements": {"summary": "The valence offsets were compared with published measurements on 103 pairs, whatever face was measured, and the conduction offsets on 40, many of them derived from measured gaps. They were 0.91 and 0.93 eV off (root mean square). Half of the valence offsets were within 0.38 eV, but 19 missed by over 1 eV, and the worst by 3.9 eV. Sorted afterwards, those with a face that is said to be made neutral by a partly filled plane, or with a warning of a field, did no better than predicting no change, and those with a gap of over 6 eV were about 1.2 eV off. The work and the dipole are unchecked. About a fifth of the library was added after this comparison: most of its magnets, ordered alloys and semimetals, every crystal of over 24 atoms, and those with Pr, Nd or a noble gas.", "properties": {"valence offset": {"bar": "missed, with a mean error in a change of 0.92 eV, against a bar of 0.35 and 1.76 for predicting no change", "least_change_taken_as_resolved": "0.95 eV"}, "conduction offset": {"bar": "missed, with a mean error in a change of 0.70 eV, against a bar of 0.35 and 1.42 for predicting no change", "least_change_taken_as_resolved": "0.95 eV"}}}, "known_limit": "Our DFT code often warns that a k-mesh, which is shifted off Γ, lacks the crystal's symmetry. For 107 bulk crystals with that warning, the HSE06 gaps were within 0.1 eV of VASP's. Its effect on the slabs is untested.", "warnings": ["Nothing tests how far the two crystals would react in time, or whether this interface could be grown. Other faces, endings or oxygen contents can give very different values."], "caution": "Some of these results are doubtful; see the notes after them.", "substrate": {"formula": "BN", "space_group": "F-43m", "lattice_lengths_A": [3.611, 3.611, 3.611], "face": "(100)", "cells_in_the_ending": 2, "outer_planes_before_relaxing": "B, N₂ at 0.9 Å, B₂ at 1.8 Å, N₂ at 2.7 Å", "on_the_relaxed_bare_face": "each element's outermost atom lies at a depth of 0.0 Å for B and 0.4 Å for N", "hse06_gap_eV": 5.79, "r2scan_rvv10_gap_without_spin_orbit_coupling_eV": 4.96, "spin_orbit_coupling_included": false, "bare_ionisation_energy_eV": 6.3, "bare_electron_affinity_eV": 0.51}, "film": {"formula": "SrTiO3", "space_group": "Pm-3m", "lattice_lengths_A": [3.902, 3.902, 3.902], "face": "(100)", "cells_in_the_ending": 1, "outer_planes_before_relaxing": "TiO₂, SrO at 2.0 Å", "on_the_relaxed_bare_face": "each element's outermost atom lies at a depth of 0.0 Å for O, 0.1 Å for Ti and 1.8 Å for Sr", "note": "The lattice lengths are the unstrained crystal's, and the bare levels the strained film's.", "hse06_gap_eV": 3.34, "r2scan_rvv10_gap_without_spin_orbit_coupling_eV": 2.27, "spin_orbit_coupling_included": true, "bare_ionisation_energy_eV": 7.05, "bare_electron_affinity_eV": 3.72}, "fit": "4 cells of SrTiO₃(100) on 10 of BN(100), with [001] along [02-1], in 65.2 Å² and 260 atoms; the film is strained by +3.5% and +3.5% in the plane and −1.7% along its normal", "values": {"valence_offset_eV": -1.42, "conduction_offset_eV": -3.87, "work_of_separation_J_per_m2": 3.03, "shortest_distance_across_A": 1.37, "interface_dipole_eV": -0.67, "alignment": "staggered (type II), with the lower conduction edge in SrTiO₃ and the higher valence edge in BN"}, "standard_errors": {}, "definitions": {"valence_offset_eV": "The film's valence edge less the substrate's.", "conduction_offset_eV": "The film's conduction edge less the substrate's.", "work_of_separation_J_per_m2": "The energy to part the interface into two relaxed slabs, with the film still strained.", "shortest_distance_across_A": "The shortest distance between an atom of the substrate and one of the film.", "interface_dipole_eV": "How far joining raises the film's levels against the substrate's, from where a common vacuum level puts them."}, "search": ["the learned potential PET-MAD, with D3's dispersion, relaxed 32 placings of 4 pairs of endings, and has a work of separation of 3.27 J/m² for this one", "BN(100) is made neutral by a partly filled outer plane, and ends, before relaxing and in 2 cells of its face, in B, N₂ at 0.9 Å, B₂ at 1.8 Å, N₂ at 2.7 Å", "SrTiO₃ ends, before relaxing and in one cell of its face, in TiO₂, SrO at 2.0 Å"], "other_endings": ["in the same DFT with SrTiO₃ ending in SrO, TiO₂ at 2.0 Å, which ranks 1.10 J/m² behind: valence offset −1.69 eV, conduction offset −4.15 eV, dipole −3.34 eV and work of separation 1.93 J/m², with a bare ionisation energy of 4.65 eV for SrTiO₃ and O–B nearest across (its joined cell's furthest atom, of B, moved 0.86 Å; less sure, for next to no gap in the joined cell)"], "bonding": "shortest distance across 1.37 Å (O–B, the film's atom first); contacts within 1.17 times their covalent radii and 0.7 Å of both atoms' shortest: O–B 7.7 per nm² at 1.37–1.41 Å, Ti–N 10.7 per nm² at 2.02–2.50 Å", "structure": {"cell_A": [[-2.553, 7.659, 0.0], [-7.659, -2.553, 0.0], [0.0, 0.0, 46.08]], "symbols": "B N N B B N N B B N N B B N N B B N N B B N N B B N N B B N N B B N N B B N N B B N N B B N N B B N N B B N N B B N N B B N N B B N N B B N N B B N N B B N N B B N N B B N N B B N N B B N N B B N N B B N N B B N N B B N N B B N N B B N N B B N N B B N N B B N N B B N N B B N N B B N N B B N N B B N N B B N N B B N N B Sr O Ti O O Sr O Ti O O Sr O Ti O O Sr O Ti O O Sr O Ti O O Sr O Ti O O Sr O Ti O O Sr O Ti O O Sr O Ti O O Sr O Ti O O Sr O Ti O O Sr O Ti O O Sr O Ti O O Sr O Ti O O Sr O Ti O O Sr O Ti O O Sr O Ti O O Sr O Ti O O Sr O Ti O O Sr O Ti O O", "substrate_atoms": 160, "positions_from_the_learned_potential_A": [[-5.11, 0.0, 6.95], [-5.11, 3.84, 7.33], [-5.11, 1.27, 7.33], [-6.38, 3.83, 8.24], [-6.38, 1.28, 8.24], [-6.37, 2.55, 9.14], [-3.84, 2.55, 9.14], [-5.11, 0.0, 10.05], [-5.11, 2.55, 10.05], [-5.11, 3.83, 10.94], [-5.11, 1.28, 10.94], [-6.38, 3.83, 11.84], [-6.38, 1.28, 11.84], [-6.38, 2.55, 12.74], [-3.83, 2.55, 12.74], [-5.11, 0.0, 13.65], [-5.11, 2.55, 13.65], [-5.11, 3.83, 14.55], [-5.11, 1.28, 14.55], [-3.83, 1.28, 15.45], [-6.38, 1.28, 15.45], [-6.38, 2.55, 16.36], [-3.83, 2.55, 16.36], [-5.11, -0.0, 17.24], [-5.1, 2.55, 17.25], [-5.08, 3.83, 18.14], [-5.11, 1.28, 18.16], [-3.85, 1.27, 19.06], [-6.34, 1.27, 19.1], [-6.24, 2.56, 20.03], [-3.77, 2.56, 19.92], [-4.95, 2.8, 20.69], [-7.66, 2.55, 6.95], [-5.11, -1.27, 7.33], [-7.66, 3.82, 7.33], [-6.38, -1.28, 8.24], [-8.93, 3.83, 8.24], [-8.92, 5.11, 9.14], [-6.4, 5.11, 9.14], [-7.66, 2.55, 10.05], [-7.66, 5.11, 10.05], [-5.11, -1.28, 10.94], [-7.66, 3.83, 10.94], [-6.38, -1.28, 11.84], [-8.94, 3.83, 11.84], [-8.94, 5.11, 12.74], [-6.38, 5.11, 12.74], [-7.66, 2.55, 13.65], [-7.66, 5.11, 13.65], [-5.11, -1.28, 14.55], [-7.66, 3.83, 14.55], [-6.38, 3.83, 15.45], [-8.94, 3.83, 15.45], [-8.94, 5.11, 16.36], [-6.38, 5.11, 16.36], [-7.65, 2.55, 17.26], [-7.66, 5.09, 17.25], [-5.13, -1.27, 18.11], [-7.65, 3.81, 18.14], [-6.35, 3.85, 19.06], [-8.92, 3.84, 19.05], [-8.88, 5.11, 19.91], [-6.44, 5.12, 19.88], [-7.65, 4.87, 20.59], [-0.0, 0.0, 6.95], [-7.66, 1.29, 7.33], [-7.66, -1.28, 7.33], [-1.28, 3.83, 8.24], [-1.28, 1.28, 8.24], [-1.26, 2.55, 9.14], [-6.4, -0.0, 9.14], [-10.21, 5.11, 10.05], [-7.66, 0.0, 10.05], [-7.66, 1.28, 10.94], [-7.66, -1.28, 10.94], [-1.28, 3.83, 11.84], [-1.28, 1.28, 11.84], [-1.28, 2.55, 12.74], [-6.38, 0.0, 12.74], [-7.66, -2.55, 13.65], [-7.66, 0.0, 13.65], [-7.66, 1.28, 14.55], [-7.66, -1.28, 14.55], [-6.38, -1.28, 15.45], [-1.28, 1.28, 15.45], [-1.28, 2.55, 16.36], [-6.38, 0.0, 16.36], [-0.01, -0.0, 17.26], [-7.66, 0.0, 17.28], [-7.64, 1.29, 18.19], [-7.7, -1.3, 18.17], [-6.39, -1.33, 19.03], [-1.35, 1.26, 19.11], [-1.26, 2.57, 20.03], [-6.43, -0.04, 19.95], [-7.65, -0.27, 20.66], [-2.56, 2.55, 6.95], [-2.55, 6.39, 7.33], [-2.55, 3.82, 7.33], [-3.83, 6.38, 8.24], [-3.83, 3.83, 8.24], [-3.82, 5.11, 9.14], [-8.95, 2.55, 9.14], [-2.55, 2.55, 10.05], [-2.55, 5.11, 10.05], [-2.55, 6.38, 10.94], [-2.55, 3.83, 10.94], [-3.83, 6.38, 11.84], [-3.83, 3.83, 11.84], [-3.83, 5.11, 12.74], [-8.94, 2.55, 12.74], [-2.55, 2.55, 13.65], [-2.55, 5.11, 13.65], [-2.55, 6.38, 14.55], [-2.55, 3.83, 14.55], [-1.28, 3.83, 15.45], [-3.83, 3.83, 15.45], [-3.83, 5.11, 16.36], [-8.94, 2.55, 16.36], [-2.54, 2.56, 17.25], [-2.55, 5.11, 17.26], [-2.56, 6.41, 18.15], [-2.51, 3.83, 18.14], [-8.9, 1.3, 19.11], [-3.78, 3.87, 19.03], [-3.73, 5.1, 19.89], [-8.92, 2.58, 19.99], [-2.55, 5.42, 20.62], [-5.11, 5.11, 6.95], [-2.55, 1.29, 7.33], [-5.11, 6.38, 7.33], [-3.83, 1.28, 8.24], [-3.83, -1.28, 8.24], [-3.82, -0.0, 9.14], [-1.29, -0.0, 9.14], [-5.11, 5.11, 10.05], [-2.55, 0.0, 10.05], [-2.55, 1.28, 10.94], [-5.11, 6.38, 10.94], [-3.83, 1.28, 11.84], [-3.83, -1.28, 11.84], [-3.83, 0.0, 12.74], [-1.28, 0.0, 12.74], [-5.11, 5.11, 13.65], [-2.55, 0.0, 13.65], [-2.55, 1.28, 14.55], [-5.11, 6.38, 14.55], [-3.83, 6.38, 15.45], [-3.83, -1.28, 15.45], [-3.83, 0.0, 16.36], [-1.28, 0.0, 16.36], [-5.1, 5.11, 17.25], [-2.56, -0.01, 17.25], [-2.57, 1.27, 18.17], [-5.13, 6.38, 18.14], [-3.86, 6.36, 19.07], [-6.43, 6.33, 19.01], [-3.97, -0.03, 19.95], [-1.46, -0.01, 20.02], [-2.77, -0.3, 20.63], [-9.06, 3.99, 38.88], [-5.36, -1.32, 39.13], [-5.25, -1.11, 37.28], [-7.25, -1.87, 37.23], [-7.2, 4.49, 37.23], [-9.11, 3.91, 35.24], [-5.33, -1.28, 35.3], [-5.31, -1.24, 33.41], [-7.23, -1.88, 33.41], [-7.23, 4.5, 33.41], [-9.14, 3.86, 31.49], [-5.31, -1.24, 31.49], [-5.31, -1.24, 29.57], [-7.23, -1.88, 29.57], [-7.23, 4.5, 29.57], [-9.14, 3.86, 27.65], [-5.31, -1.24, 27.65], [-5.34, -1.33, 25.71], [-7.11, -1.86, 25.77], [-7.22, 4.57, 25.71], [-9.11, 3.71, 24.03], [-5.22, -1.1, 23.63], [-5.28, -0.52, 21.7], [-7.42, -1.02, 21.82], [-7.59, 4.34, 21.89], [-7.78, 0.16, 38.88], [-6.64, 2.51, 39.13], [-6.52, 2.72, 37.28], [-8.53, 1.96, 37.23], [-5.92, 0.66, 37.23], [-7.83, 0.08, 35.24], [-6.61, 2.55, 35.3], [-6.59, 2.59, 33.41], [-8.5, 1.95, 33.41], [-5.95, 0.67, 33.41], [-7.86, 0.03, 31.49], [-6.59, 2.59, 31.49], [-6.59, 2.59, 29.57], [-8.5, 1.95, 29.57], [-5.95, 0.67, 29.57], [-7.86, 0.03, 27.65], [-6.59, 2.59, 27.65], [-6.62, 2.53, 25.76], [-8.5, 1.95, 25.76], [-5.97, 0.72, 25.72], [-7.87, 0.01, 24.1], [-6.75, 2.71, 23.79], [-7.19, 2.47, 21.85], [-8.57, 1.42, 22.26], [-5.72, 1.07, 22.16], [-5.23, 5.27, 38.88], [-1.53, -0.04, 39.13], [-1.42, 0.16, 37.28], [-3.42, -0.59, 37.23], [-3.37, 5.76, 37.23], [-5.28, 5.19, 35.24], [-1.5, -0.01, 35.3], [-1.48, 0.03, 33.41], [-3.4, -0.61, 33.41], [-3.4, 5.78, 33.41], [-5.31, 5.14, 31.49], [-1.48, 0.03, 31.49], [-1.48, 0.03, 29.57], [-3.4, -0.61, 29.57], [-3.4, 5.78, 29.57], [-5.31, 5.14, 27.65], [-1.48, 0.03, 27.65], [-1.58, 0.03, 25.79], [-3.33, -0.58, 25.66], [-3.38, 5.75, 25.8], [-5.47, 5.0, 23.65], [-1.03, -0.06, 23.87], [-1.0, 0.02, 22.08], [-2.85, -0.82, 21.89], [-2.66, 6.08, 21.84], [-3.95, 1.44, 38.88], [-2.81, 3.79, 39.13], [-2.69, 3.99, 37.28], [-4.7, 3.24, 37.23], [-2.09, 1.93, 37.23], [-4.01, 1.36, 35.24], [-2.78, 3.82, 35.3], [-2.76, 3.86, 33.41], [-4.67, 3.22, 33.41], [-2.12, 1.95, 33.41], [-4.03, 1.31, 31.49], [-2.76, 3.86, 31.49], [-2.76, 3.86, 29.57], [-4.67, 3.22, 29.57], [-2.12, 1.95, 29.57], [-4.03, 1.31, 27.65], [-2.76, 3.86, 27.65], [-2.88, 3.94, 25.69], [-4.72, 3.22, 25.77], [-2.09, 1.86, 25.71], [-4.13, 1.42, 24.05], [-2.91, 3.81, 23.84], [-2.64, 3.12, 21.67], [-4.69, 3.36, 21.91], [-2.34, 1.58, 22.34]], "relaxed_positions_A": [[-5.11, 0.0, 6.95], [-5.11, 3.84, 7.33], [-5.11, 1.27, 7.33], [-6.38, 3.83, 8.24], [-6.38, 1.28, 8.24], [-6.37, 2.55, 9.14], [-3.84, 2.55, 9.14], [-5.11, 0.0, 10.05], [-5.11, 2.55, 10.05], [-5.11, 3.83, 10.94], [-5.11, 1.28, 10.94], [-6.38, 3.83, 11.84], [-6.38, 1.28, 11.84], [-6.38, 2.55, 12.74], [-3.83, 2.55, 12.74], [-5.11, 0.0, 13.65], [-5.11, 2.55, 13.65], [-5.11, 3.83, 14.55], [-5.11, 1.28, 14.55], [-3.83, 1.28, 15.45], [-6.38, 1.28, 15.45], [-6.38, 2.55, 16.36], [-3.83, 2.55, 16.36], [-5.11, 0.01, 17.25], [-5.1, 2.56, 17.26], [-5.08, 3.84, 18.16], [-5.11, 1.29, 18.16], [-3.84, 1.28, 19.06], [-6.35, 1.28, 19.1], [-6.24, 2.56, 20.04], [-3.77, 2.57, 19.93], [-4.94, 2.8, 20.69], [-7.66, 2.55, 6.95], [-5.11, -1.27, 7.33], [-7.66, 3.82, 7.33], [-6.38, -1.28, 8.24], [-8.93, 3.83, 8.24], [-8.92, 5.11, 9.14], [-6.4, 5.11, 9.14], [-7.66, 2.55, 10.05], [-7.66, 5.11, 10.05], [-5.11, -1.28, 10.94], [-7.66, 3.83, 10.94], [-6.38, -1.28, 11.84], [-8.94, 3.83, 11.84], [-8.94, 5.11, 12.74], [-6.38, 5.11, 12.74], [-7.66, 2.55, 13.65], [-7.66, 5.11, 13.65], [-5.11, -1.28, 14.55], [-7.66, 3.83, 14.55], [-6.38, 3.83, 15.45], [-8.94, 3.83, 15.45], [-8.94, 5.11, 16.36], [-6.38, 5.11, 16.36], [-7.65, 2.55, 17.26], [-7.66, 5.1, 17.24], [-5.14, -1.27, 18.12], [-7.64, 3.81, 18.15], [-6.35, 3.86, 19.06], [-8.92, 3.84, 19.05], [-8.9, 5.11, 19.94], [-6.44, 5.11, 19.9], [-7.65, 4.84, 20.59], [-0.0, 0.0, 6.95], [-7.66, 1.29, 7.33], [-7.66, -1.28, 7.33], [-1.28, 3.83, 8.24], [-1.28, 1.28, 8.24], [-1.26, 2.55, 9.14], [-6.4, -0.0, 9.14], [-10.21, 5.11, 10.05], [-7.66, 0.0, 10.05], [-7.66, 1.28, 10.94], [-7.66, -1.28, 10.94], [-1.28, 3.83, 11.84], [-1.28, 1.28, 11.84], [-1.28, 2.55, 12.74], [-6.38, 0.0, 12.74], [-7.66, -2.55, 13.65], [-7.66, 0.0, 13.65], [-7.66, 1.28, 14.55], [-7.66, -1.28, 14.55], [-6.38, -1.28, 15.45], [-1.28, 1.28, 15.45], [-1.28, 2.55, 16.36], [-6.38, 0.0, 16.36], [-0.01, -0.0, 17.26], [-7.66, -0.0, 17.28], [-7.64, 1.29, 18.19], [-7.69, -1.3, 18.18], [-6.39, -1.33, 19.04], [-1.34, 1.26, 19.11], [-1.25, 2.57, 20.03], [-6.43, -0.02, 19.95], [-7.65, -0.26, 20.66], [-2.56, 2.55, 6.95], [-2.55, 6.39, 7.33], [-2.55, 3.82, 7.33], [-3.83, 6.38, 8.24], [-3.83, 3.83, 8.24], [-3.82, 5.11, 9.14], [-8.95, 2.55, 9.14], [-2.55, 2.55, 10.05], [-2.55, 5.11, 10.05], [-2.55, 6.38, 10.94], [-2.55, 3.83, 10.94], [-3.83, 6.38, 11.84], [-3.83, 3.83, 11.84], [-3.83, 5.11, 12.74], [-8.94, 2.55, 12.74], [-2.55, 2.55, 13.65], [-2.55, 5.11, 13.65], [-2.55, 6.38, 14.55], [-2.55, 3.83, 14.55], [-1.28, 3.83, 15.45], [-3.83, 3.83, 15.45], [-3.83, 5.11, 16.36], [-8.94, 2.55, 16.36], [-2.55, 2.56, 17.26], [-2.54, 5.11, 17.26], [-2.56, 6.4, 18.16], [-2.51, 3.83, 18.15], [-8.9, 1.3, 19.11], [-3.76, 3.88, 19.04], [-3.73, 5.11, 19.92], [-8.91, 2.58, 20.02], [-2.54, 5.45, 20.62], [-5.11, 5.11, 6.95], [-2.55, 1.29, 7.33], [-5.11, 6.38, 7.33], [-3.83, 1.28, 8.24], [-3.83, -1.28, 8.24], [-3.82, -0.0, 9.14], [-1.29, -0.0, 9.14], [-5.11, 5.11, 10.05], [-2.55, 0.0, 10.05], [-2.55, 1.28, 10.94], [-5.11, 6.38, 10.94], [-3.83, 1.28, 11.84], [-3.83, -1.28, 11.84], [-3.83, 0.0, 12.74], [-1.28, 0.0, 12.74], [-5.11, 5.11, 13.65], [-2.55, 0.0, 13.65], [-2.55, 1.28, 14.55], [-5.11, 6.38, 14.55], [-3.83, 6.38, 15.45], [-3.83, -1.28, 15.45], [-3.83, 0.0, 16.36], [-1.28, 0.0, 16.36], [-5.11, 5.1, 17.25], [-2.56, -0.0, 17.26], [-2.56, 1.27, 18.17], [-5.13, 6.37, 18.15], [-3.87, 6.36, 19.08], [-6.45, 6.33, 19.02], [-3.95, -0.01, 19.95], [-1.46, -0.01, 20.03], [-2.77, -0.29, 20.64], [-9.04, 3.99, 38.89], [-5.34, -1.32, 39.14], [-5.22, -1.12, 37.29], [-7.23, -1.87, 37.23], [-7.17, 4.48, 37.23], [-9.09, 3.91, 35.24], [-5.31, -1.29, 35.31], [-5.29, -1.25, 33.41], [-7.2, -1.89, 33.41], [-7.2, 4.5, 33.41], [-9.12, 3.86, 31.49], [-5.29, -1.25, 31.49], [-5.29, -1.25, 29.57], [-7.2, -1.89, 29.57], [-7.2, 4.5, 29.57], [-9.12, 3.86, 27.65], [-5.29, -1.25, 27.65], [-5.32, -1.35, 25.66], [-7.1, -1.88, 25.79], [-7.18, 4.56, 25.72], [-9.09, 3.7, 24.04], [-5.23, -1.14, 23.7], [-5.26, -0.52, 21.63], [-7.41, -1.01, 21.82], [-7.58, 4.32, 21.89], [-7.76, 0.16, 38.89], [-6.61, 2.51, 39.14], [-6.5, 2.71, 37.29], [-8.5, 1.96, 37.23], [-5.9, 0.65, 37.23], [-7.81, 0.08, 35.24], [-6.59, 2.54, 35.31], [-6.56, 2.58, 33.41], [-8.48, 1.94, 33.41], [-5.93, 0.67, 33.41], [-7.84, 0.03, 31.49], [-6.56, 2.58, 31.49], [-6.56, 2.58, 29.57], [-8.48, 1.94, 29.57], [-5.93, 0.67, 29.57], [-7.84, 0.03, 27.65], [-6.56, 2.58, 27.65], [-6.6, 2.52, 25.74], [-8.48, 1.95, 25.77], [-5.94, 0.73, 25.73], [-7.85, 0.0, 24.1], [-6.72, 2.69, 23.8], [-7.19, 2.48, 21.83], [-8.54, 1.39, 22.25], [-5.68, 1.03, 22.16], [-5.21, 5.26, 38.89], [-1.51, -0.05, 39.14], [-1.39, 0.16, 37.29], [-3.4, -0.6, 37.23], [-3.35, 5.76, 37.23], [-5.26, 5.19, 35.24], [-1.48, -0.01, 35.31], [-1.46, 0.03, 33.41], [-3.37, -0.61, 33.41], [-3.37, 5.77, 33.41], [-5.29, 5.13, 31.49], [-1.46, 0.03, 31.49], [-1.46, 0.03, 29.57], [-3.37, -0.61, 29.57], [-3.37, 5.77, 29.57], [-5.29, 5.13, 27.65], [-1.46, 0.03, 27.65], [-1.55, 0.03, 25.78], [-3.3, -0.58, 25.66], [-3.36, 5.75, 25.81], [-5.43, 5.0, 23.62], [-1.02, -0.05, 23.86], [-0.97, 0.03, 22.06], [-2.86, -0.8, 21.92], [-2.66, 6.06, 21.87], [-3.93, 1.43, 38.89], [-2.78, 3.78, 39.14], [-2.67, 3.99, 37.29], [-4.68, 3.23, 37.23], [-2.07, 1.93, 37.23], [-3.98, 1.36, 35.24], [-2.76, 3.82, 35.31], [-2.73, 3.86, 33.41], [-4.65, 3.22, 33.41], [-2.1, 1.94, 33.41], [-4.01, 1.3, 31.49], [-2.73, 3.86, 31.49], [-2.73, 3.86, 29.57], [-4.65, 3.22, 29.57], [-2.1, 1.94, 29.57], [-4.01, 1.3, 27.65], [-2.73, 3.86, 27.65], [-2.87, 3.93, 25.69], [-4.68, 3.21, 25.78], [-2.06, 1.86, 25.71], [-4.11, 1.4, 24.05], [-2.88, 3.81, 23.85], [-2.62, 3.13, 21.65], [-4.68, 3.34, 21.93], [-2.33, 1.59, 22.33]], "largest_force_eV_per_A": 0.133}, "notes_on_the_results": {"warnings": ["BN's bare levels, and so the dipole, are those of its partly filled plane, and may be far from a real surface's. So may the line-up, where the crystals hardly bond.", "The crystals have begun to react or mix, and the values include that. These atoms have lost at least half of their shortest bonds to their own crystal, and are bonded to the other: 3 O of SrTiO₃ (from Ti to B)."]}, "run_times": ["structure search with the learned potential PET-MAD and D3 (260 atoms): 1,230 s on 16 vCPUs (AMD EPYC).", "r²SCAN+rVV10 potentials and edges of a bulk crystal in our DFT code, 2 runs (2 to 5 atoms): 4 to 5 s each on 16 vCPUs (AMD EPYC).", "HSE06 band edges of a bulk crystal in our DFT code, 2 runs (2 to 5 atoms): 5 to 6 s each on 16 vCPUs (AMD EPYC, Intel Xeon).", "r²SCAN+rVV10 relaxation of a slab in our DFT code, 5 runs (100 to 260 atoms): 69 to 1,585 s each on 16 vCPUs (AMD EPYC).", "r²SCAN+rVV10 single point of a slab in our DFT code, 5 runs (100 to 260 atoms): 61 to 480 s each on 16 vCPUs (AMD EPYC, Intel Xeon)."]}